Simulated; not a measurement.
{"film": "amorphous In–Ga–Zn oxide (In:Ga:Zn = 2:3:1)", "defect": "an oxygen vacancy", "series": "Oxygen vacancies in amorphous In–Ga–Zn oxide (In:Ga:Zn = 2:3:1), from site to site", "method": "Plane-wave PAW DFT in our DFT code, at the one k-point (¼, ¼, ¼) and at the film's own fixed lattice. r²SCAN found the structures, with the middle of a smooth cutoff at 330 eV in the searches and then at 540 eV. HSE06, DD-PBE0 and HISS are single points at those structures, at 510 eV. DD-PBE0 has 1/ε∞ = 0.282 of exact exchange, by the film's calculated ε∞, and HISS is a double range-separated hybrid. An even number of electrons was relaxed without spin, and then tested for a lower magnetic state in r²SCAN, but in the hybrids only at saddles with a narrow gap. \"HSE06, relaxed\" is no single point, but has each structure converged again in HSE06. At each charge DFT relaxed starting structures about the site, and for a full shell that stayed there a learned potential proposed more. The lowest form at the site was taken, which needn't be the lowest in the cell. Where hops were searched, it then settled, step by step, into any lower minimum that it reaches with its electrons kept, either over less than 0.2 eV or, if that minimum is no hop away, by a way no higher than its lowest hop. Values are for the settled form unless they say otherwise. A vacancy lies at that O site of the perfect film which is left over when all O are matched to those by the least movement, so it can move while trapped electrons stay on some of the same metals. An ionised one often settles at another site, and its main level then includes that move. Annealing, which wasn't done, would let an ionised one find lower sites and the glass close up further about it, and so raise its levels. A hop moves an O or H by over 1.5 Å to another site, or changes what an H is bonded to. It keeps any trapped electrons at every minimum and saddle on its way, and in r²SCAN has a barrier back of at least 0.15 eV. Its barrier is r²SCAN's highest saddle over the start, with no zero-point energy or correction for images. Where it has several, those within 0.1 eV of that one were tested too, and some lower ones, as where its prefactor is large. Its rate adds the waiting time over any of them that lengthens the wait by a quarter or more in some method. An untested one may still be the slowest. A rate is along that one way, and counts no time in any minimum but the start. A hop's end may fall further. A single hop may be undone, so these aren't the activation energies of diffusion. Climbing-image nudged elastic bands (NEBs) ran towards the likeliest neighbouring minima. A saddle was sought at each hump, and any that converged was relaxed down both sides, until saddles, or NEBs with no hump, joined the two ends, or a few rounds had run. The lowest hops found are given, with each sort of end in turn. Rates are from harmonic transition-state theory with quantum modes and no thermal expansion, times Skodje and Truhlar's tunnelling factor for a parabolic barrier. A prefactor is one saddle's rate divided by exp(−barrier/kT), so it includes the zero-point energy, which the barrier leaves out. Every method's rate has r²SCAN's prefactor, in which any other mode within 15 cm⁻¹ of zero counts as 15. The modes are the whole cell's, at the lower cutoff. Structures and charges are r²SCAN's. In, Ga and Zn count as bonded to O within 2.65, 2.35 and 2.5 Å, and to H within 2.45, 2.2 and 2.25. A bond to O is broken or made if it passes that by 0.15 Å on both sides. Coordinates are in Å from the O, the vacant site, the H or the middle of two H.", "film's_making": "The film is modelled by 8 cubic, periodic and stoichiometric cells of 174 atoms, with no surface and no hydrogen of their own. A learned potential cooled each from a melt, at 10 K/ps from 1,900 to 700 K, at no pressure. r²SCAN relaxed the cells to zero pressure, though a cube keeps a shear stress of about 1 GPa, and aged them: it put a vacancy (neutral, and +2) or a proton at each O, or a hydride beside each metal atom, relaxed, undid that and relaxed again, and kept any form that was over 0.04 eV lower with no O–O or metal–metal bond. A wider search can still find lower ones. A sputtered or ALD film isn't made so, and its structure may differ.", "known_errors": "At 34 sites r²SCAN's search was repeated with twice the effort and another seed. Of their 50 lowest barriers, 37 stayed within 0.05 eV. The rest moved by a median of 24%, and three several-fold, mostly as the defect began in another form. At the full cutoff and with opposite finite differences, 12 hops' r²SCAN prefactors moved by 0.08 of a decade (root mean square; 20%), but the harmonic approximation itself wasn't tested. Converged again in cells eight times as large, in r²SCAN at the lower cutoff, 61 barriers moved by 0.10 eV (root mean square; 12% of their mean), and most where the defect rearranges the film widely. Nine more had saddles whose filled level lay over r²SCAN's conduction edge or within 0.3 eV of it, and at least four of those ionised. Even with their electrons kept at the defect, the nine fell by 25% on average (17% in HSE06 at those structures), and two by over 75%. At the same structures, 31 r²SCAN barriers differed in VASP by 0.05 eV (root mean square; 6%). Against the RPA at the same structures, 36 barriers of defects with H were on average 12% lower in r²SCAN, and 7 to 8% in HSE06 and DD-PBE0, while HISS's scattered by 12%. For 24 of bare vacancies, the root mean square difference was 5% in HSE06 and DD-PBE0, 10% in r²SCAN and 14% in HISS. ", "lab_check": "We found no measured barrier or rate that is known to be this defect's, so these values are unchecked. Models of films' anneals and transistors' drift that were built on like calculations have missed their tests against measurements.", "cell": {"atoms": "In24 Ga36 Zn12 O102", "side_Å": 12.92, "film's_density_g/cm³": 5.81}, "site": "cell 8, site 119 (InGaZn), an O that was chosen at random, apart from its cell's others", "charges": [{"charge": "+2", "start": {"vacant_O_site_in_the_perfect_film,_which_isn't_the_chosen_one": {"its_metals_(and_how_many_O_each_has)": "Ga at 1.98 Å (5 O), Zn at 2.04 Å (4 O), In at 2.09 Å (5 O), In at 2.21 Å (6 O)", "Bader_charge_e": -1.3, "electron's_potential_energy_over_the_mean_at_O_eV": 0.32}}, "search": "32 relaxations at neighbouring places, 104 NEBs and 108 saddles, after pooling with another search in this cell", "hops": [{"hop": "the vacancy moves", "saddles_on_the_way": 2, "at_the_highest": "a rearrangement on the way", "film's_change": {"furthest_move": "O by 2.18 Å", "move_over_0.5_Å": "4 O, 1 In, 1 Ga and 1 Zn", "bonds_broken": "3 In–O, 1 Ga–O and 1 Zn–O", "bonds_made": "4 In–O and 2 Ga–O"}, "saddle": {"its_unstable_mode_moves_most": "In", "moving_O's_metals": "Ga at 1.80 Å (4 O), In at 2.06 Å (6 O)", "atoms_within_3.5_Å_of_the_moving_O_xyz": "O 0.00 0.00 0.00; Ga -0.91 1.40 0.68; In 0.49 -0.93 -1.78; O 2.11 -1.17 1.12; O -2.60 0.71 0.55; In 0.49 -1.23 2.46; Zn -2.62 -1.04 -0.30; O -0.31 2.84 -0.46; O 2.35 1.69 0.21; O -1.29 -2.22 -1.37; O -1.12 -2.20 1.64; Ga 1.34 2.36 -1.25; O 1.42 1.10 -2.52; Ga 3.11 -0.03 0.18; O -0.49 2.16 2.32; Ga -0.95 -3.27 0.13", "imaginary_wavenumber_cm⁻¹": 44}, "end": {"metals_about_the_emptied_site": "InGa2"}, "end_over_the_start_eV": {"r²SCAN": -0.76, "HSE06": -0.69, "DD-PBE0": -0.69, "HISS": -0.68, "HSE06, relaxed": -0.69}, "barrier_eV": {"r²SCAN": 0.24, "HSE06": 0.25, "DD-PBE0": 0.25, "HISS": 0.25, "HSE06, relaxed": 0.25}, "barrier's_range_across_methods": {"eV": 0.01, "percent_of_their_mean": 4}, "repeats": [{"method": "Exact exchange with RPA correlation in our DFT code, on r²SCAN's orbitals, with a screening cutoff of 200 eV and at the same k-point and structures. The program warns of so coarse a mesh, but in one InGaZnO₄ cell a 2×2×2 one moved a level and two barriers by under 0.01 eV (about 1% of a barrier).", "barrier_eV": 0.25}], "zero-point_change_eV": -0.03, "other_saddles_that_slow_it": [{"over_r²SCAN's_highest_eV": {"r²SCAN": -0.09, "HSE06": 0.05, "DD-PBE0": 0.09, "HISS": 0.23}, "imaginary_wavenumber_cm⁻¹": 150, "zero-point_change_eV": -0.07, "prefactor_THz": {"100 °C": 27.0, "250 °C": 20.0, "400 °C": 18.0}}], "rates": {"100 °C": {"prefactor_THz": 30.0, "log10_of_the_rate_per_second": {"r²SCAN": 10.2, "HSE06": 9.3, "DD-PBE0": 8.9, "HISS": 6.9, "HSE06, relaxed": 9.3}, "range_in_decades": 3.3}, "250 °C": {"prefactor_THz": 28.0, "log10_of_the_rate_per_second": {"r²SCAN": 11.1, "HSE06": 10.3, "DD-PBE0": 10.0, "HISS": 8.6, "HSE06, relaxed": 10.3}, "range_in_decades": 2.4}, "400 °C": {"prefactor_THz": 27.0, "log10_of_the_rate_per_second": {"r²SCAN": 11.5, "HSE06": 10.9, "DD-PBE0": 10.7, "HISS": 9.6, "HSE06, relaxed": 10.9}, "range_in_decades": 1.9}}, "notes": ["Its rates count the other saddle given too, while the barrier and the prefactor beside them are those of r²SCAN's highest alone. A height over it is from single points at both saddles, as the search left them, with spin tested only at a narrow gap. Relaxed HSE06 takes HSE06's."]}, {"hop": "the vacancy moves", "saddles_on_the_way": 3, "film's_change": {"furthest_move": "O by 1.96 Å", "move_over_0.5_Å": "5 O and 1 Ga", "bonds_broken": "3 In–O, 2 Ga–O and 2 Zn–O", "bonds_made": "1 In–O, 3 Ga–O and 2 Zn–O"}, "saddle": {"its_unstable_mode_moves_most": "O", "moving_O's_metals": "In at 1.98 Å (5 O), In at 2.04 Å (5 O), Zn at 2.07 Å (4 O)", "atoms_within_3.5_Å_of_the_moving_O_xyz": "O 0.00 0.00 0.00; In 0.58 1.64 0.95; In -1.43 -1.10 -0.94; Zn 1.28 -1.50 0.63; O -0.28 -2.65 0.09; O 2.58 -0.03 1.22; Ga 1.23 -0.11 -2.62; O -0.07 -1.41 -2.62; O 0.42 1.61 -2.55; O 0.82 1.13 2.91; O 2.15 -2.21 -0.99; O -2.42 2.19 -0.31; O 2.15 2.51 -0.13; O -2.09 0.11 -2.61", "imaginary_wavenumber_cm⁻¹": 41}, "end": {"metals_about_the_emptied_site": "InGa2Zn"}, "end_over_the_start_eV": {"r²SCAN": -0.14, "HSE06": -0.14, "DD-PBE0": -0.15, "HISS": -0.15, "HSE06, relaxed": -0.14}, "barrier_eV": {"r²SCAN": 0.64, "HSE06": 0.57, "DD-PBE0": 0.55, "HISS": 0.46}, "barrier's_range_across_methods": {"eV": 0.18, "percent_of_their_mean": 32}, "zero-point_change_eV": 0.01, "rates": {"100 °C": {"prefactor_THz": 6.3, "log10_of_the_rate_per_second": {"r²SCAN": 4.2, "HSE06": 5.1, "DD-PBE0": 5.4, "HISS": 6.5}, "range_in_decades": 2.4}, "250 °C": {"prefactor_THz": 7.2, "log10_of_the_rate_per_second": {"r²SCAN": 6.7, "HSE06": 7.4, "DD-PBE0": 7.6, "HISS": 8.4}, "range_in_decades": 1.7}, "400 °C": {"prefactor_THz": 7.7, "log10_of_the_rate_per_second": {"r²SCAN": 8.1, "HSE06": 8.6, "DD-PBE0": 8.8, "HISS": 9.4}, "range_in_decades": 1.3}}, "notes": ["At the saddle, a run in relaxed HSE06 failed."]}, {"hop": "the vacancy moves", "saddles_on_the_way": 5, "at_the_highest": "a rearrangement on the way", "film's_change": {"furthest_move": "O by 2.00 Å", "move_over_0.5_Å": "23 O, 8 Ga and 3 Zn", "bonds_broken": "5 In–O, 8 Ga–O and 5 Zn–O", "bonds_made": "2 In–O, 11 Ga–O and 1 Zn–O"}, "saddle": {"its_unstable_mode_moves_most": "Ga", "moving_O's_metals": "Ga at 1.89 Å (4 O), Ga at 2.00 Å (5 O), In at 2.04 Å (5 O)", "atoms_within_3.5_Å_of_the_moving_O_xyz": "O 0.00 0.00 0.00; Ga -1.07 -1.36 0.75; Ga 0.95 0.70 1.62; In 0.50 0.51 -1.91; O -0.24 -0.69 2.36; O 2.59 0.15 1.00; Ga 2.46 -1.33 -0.04; O -1.26 -0.48 -2.46; O 1.13 -2.68 -0.14; O -2.58 -0.44 1.31; O 0.21 2.32 2.00; O 2.21 -1.00 -1.91; O -0.66 2.35 -1.93; In -2.65 0.94 -1.64; O 1.83 2.84 -0.46", "imaginary_wavenumber_cm⁻¹": 64}, "end": {"metals_about_the_emptied_site": "Ga3"}, "end_over_the_start_eV": {"r²SCAN": -0.45, "HSE06": -0.42, "DD-PBE0": -0.41, "HISS": -0.38, "HSE06, relaxed": -0.41}, "barrier_eV": {"r²SCAN": 0.71, "HSE06": 0.74, "DD-PBE0": 0.78, "HISS": 0.91, "HSE06, relaxed": 0.75}, "barrier's_range_across_methods": {"eV": 0.21, "percent_of_their_mean": 27}, "zero-point_change_eV": -0.05, "rates": {"100 °C": {"prefactor_THz": 43.0, "log10_of_the_rate_per_second": {"r²SCAN": 4.1, "HSE06": 3.6, "DD-PBE0": 3.1, "HISS": 1.3, "HSE06, relaxed": 3.5}, "range_in_decades": 2.8}, "250 °C": {"prefactor_THz": 36.0, "log10_of_the_rate_per_second": {"r²SCAN": 6.8, "HSE06": 6.4, "DD-PBE0": 6.1, "HISS": 4.8, "HSE06, relaxed": 6.3}, "range_in_decades": 2.0}, "400 °C": {"prefactor_THz": 33.0, "log10_of_the_rate_per_second": {"r²SCAN": 8.2, "HSE06": 8.0, "DD-PBE0": 7.7, "HISS": 6.7, "HSE06, relaxed": 7.9}, "range_in_decades": 1.6}}}]}, {"charge": "0", "start": {"vacant_O_site_in_the_perfect_film": {"its_metals_(and_how_many_O_each_has)": "Ga at 1.84 Å (5 O), Zn at 1.97 Å (4 O), In at 2.06 Å (5 O)", "Bader_charge_e": -1.3, "electron's_potential_energy_over_the_mean_at_O_eV": -0.14}, "trapped_electrons": {"in_a_bond_whose_level_is_mixed_with_r²SCAN's_highest_valence_state,_or_lies_under_it": "In with 4 O (and gains 0.57 e), Ga with 3 O (and gains 0.64 e)", "closest_of_those_metals": "In–Ga at 2.75 Å, against 3.64 in the perfect film"}}, "search": "15 relaxations at neighbouring places, 15 NEBs and 13 saddles", "ionising": "It can give electrons to the conduction band. In r²SCAN the lowest such way found has its top 1.14 eV over the start. That is only an upper bound, and has no rate, since the band lies well over its true edge at this k-point. That way is lower than any hop that was found at this charge, so in r²SCAN it would probably ionise first.", "hops": [{"hop": "the vacancy moves", "saddles_on_the_way": 2, "film's_change": {"furthest_move": "O by 3.02 Å", "move_over_0.5_Å": "3 O, 2 Ga and 1 Zn", "bonds_broken": "1 In–O, 3 Ga–O and 2 Zn–O", "bonds_made": "1 In–O, 3 Ga–O and 2 Zn–O"}, "saddle": {"its_unstable_mode_moves_most": "O", "moving_O's_metals": "Ga at 1.84 Å (4 O), In at 2.14 Å (5 O), In at 2.46 Å (5 O)", "atoms_within_3.5_Å_of_the_moving_O_xyz": "O 0.00 0.00 0.00; Ga 0.59 -1.07 1.38; In -1.68 0.75 -1.09; Ga -0.55 1.53 1.84; In 1.51 -0.10 -1.95; O 0.73 0.39 2.55; O 0.02 1.70 -2.09; Zn -0.60 -2.42 -1.40; O -0.84 -2.39 1.34; O -1.30 -0.87 -2.43; O 0.29 2.95 0.98; O 2.15 -1.96 1.61; O 2.62 1.65 -1.24; In 1.10 3.15 -0.99", "imaginary_wavenumber_cm⁻¹": 329}, "end": {"trapped_electrons": {"in_a_bond_whose_level_is_mixed_with_r²SCAN's_highest_valence_state,_or_lies_under_it": "In with 4 O (and gains 0.57 e), Ga with 3 O (and gains 0.61 e)", "closest_of_those_metals": "In–Ga at 2.75 Å, against 3.38 in the perfect film"}, "metals_about_the_emptied_site": "InGa3"}, "end_over_the_start_eV": {"r²SCAN": 0.35, "HSE06": 0.33, "DD-PBE0": 0.3, "HISS": 0.22, "HSE06, relaxed": 0.34}, "barrier_eV": {"r²SCAN": 2.42, "HSE06": 2.64, "DD-PBE0": 2.75, "HISS": 2.97, "HSE06, relaxed": 2.64}, "barrier's_range_across_methods": {"eV": 0.56, "percent_of_their_mean": 21}, "repeats": [{"method": "Exact exchange with RPA correlation in our DFT code, on r²SCAN's orbitals, with a screening cutoff of 200 eV and at the same k-point and structures. The program warns of so coarse a mesh, but in one InGaZnO₄ cell a 2×2×2 one moved a level and two barriers by under 0.01 eV (about 1% of a barrier).", "barrier_eV": 2.77}], "zero-point_change_eV": -0.01, "rates": {"100 °C": {"prefactor_THz": 36.0, "log10_of_the_rate_per_second": {"HSE06": -22.1, "DD-PBE0": -23.6, "HISS": -26.6, "HSE06, relaxed": -22.1}, "range_in_decades": 4.6}, "250 °C": {"prefactor_THz": 39.0, "log10_of_the_rate_per_second": {"HSE06": -11.8, "DD-PBE0": -12.9, "HISS": -15.1, "HSE06, relaxed": -11.8}, "range_in_decades": 3.2}, "400 °C": {"prefactor_THz": 40.0, "log10_of_the_rate_per_second": {"HSE06": -6.1, "DD-PBE0": -7.0, "HISS": -8.7, "HSE06, relaxed": -6.1}, "range_in_decades": 2.5}}, "notes": ["At the saddle, in r²SCAN, the highest filled level lies over the conduction edge or within 0.3 eV of it, so in a larger cell the band may take its electrons.", "At the saddle, in HISS, two electrons are unpaired, though the structure was found without spin."]}]}], "note_on_the_runs": "A run of rough relaxations has up to four, with the time of all and the steps of the longest.", "run_times": ["rough r²SCAN relaxations of a search, in our DFT code, 18 runs (173 atoms): 99 to 2,735 s each on 4 vCPUs (AMD EPYC, Intel Xeon).", "rough r²SCAN bands, with their saddles and descents, in our DFT code, 69 runs (173 atoms): 303 to 12,835 s each on 4 vCPUs (AMD EPYC, Intel Xeon).", "rough r²SCAN bands, with their saddles and descents, in our DFT code, 50 runs (173 atoms): 130 to 2,432 s each on 8 vCPUs (AMD EPYC, Intel Xeon).", "a rough r²SCAN saddle and its descents, in our DFT code, 2 runs (173 atoms): 376 to 524 s each on 4 vCPUs (AMD EPYC 9755).", "r²SCAN saddle search and single point, in our DFT code, 5 runs (173 atoms): 202 to 777 s each on 8 vCPUs (AMD EPYC, Intel Xeon).", "single points in HSE06, DD-PBE0, HISS, with the search for lower states, in our DFT code, 7 runs (173 atoms): 39 to 204 s each on one H100.", "HSE06 saddle search and single point, in our DFT code, 3 runs (173 atoms): 30 to 37 s each on one H100.", "r²SCAN relaxation and single point, in our DFT code, 4 runs (173 atoms): 166 to 404 s each on 8 vCPUs (AMD EPYC, Intel Xeon).", "HSE06 relaxation and single point, in our DFT code, 3 runs (173 atoms): 22 to 29 s each on one H100.", "the whole cell's rough r²SCAN force constants, by finite differences, in our DFT code, 5 runs (173 atoms): 183 to 236 s each on one H100.", "single point with r²SCAN, then the RPA, in our DFT code, 4 runs (173 atoms): 95 to 107 s each on one H100.", "single points in HSE06, DD-PBE0, HISS, with the search for lower states, in our DFT code (173 atoms): 1,179 s on 16 vCPUs (Intel Xeon).", "HSE06 relaxation and single point, in our DFT code (173 atoms): 852 s on 16 vCPUs (Intel Xeon).", "the whole cell's rough r²SCAN force constants, by finite differences, in our DFT code, 2 runs (173 atoms): 4,521 to 9,520 s each on 16 vCPUs (AMD EPYC, Intel Xeon).", "single points in r²SCAN, HSE06, DD-PBE0, HISS, with the search for lower states, in our DFT code, 2 runs (173 atoms): 44 to 45 s each on one H100."]}